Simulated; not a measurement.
{"material": "P-3m1 SnS₂(0001) on Fm-3m SrO(100)", "family": "junctions of semiconductors and insulators", "design": {"substrate": "SrO", "film": "SnS2", "fit": 1}, "method": "One abrupt interface between two stoichiometric slabs in vacuum, at 0 K, with the film strained to the substrate. Each crystal was relaxed beforehand in r²SCAN+rVV10 in VASP. The learned potential PET-MAD ranked its faces and endings, and with D3 chose the arrangement, and but for a ferromagnet set the film's thinning and inner displacements and each slab's far face, which DFT holds as they are. r²SCAN+rVV10 in our DFT code (PAW, 480 eV, dipole correction) relaxed up to 6 Å on each side of the interface, and the same atoms of each slab alone, for up to three pairs of endings. The values are those of the pair with the highest work of separation less what its two cuts cost in the potential. Band edges are those of the unstrained bulk crystals in HSE06, plus any spin–orbit shift from r²SCAN in VASP, lined up by the atoms' potentials in each slab's middle, and followed to the interface along any field there.", "check_against_measurements": {"summary": "The valence offsets were compared with published measurements on 103 pairs, whatever face was measured, and the conduction offsets on 40, many of them derived from measured gaps. They were 0.91 and 0.93 eV off (root mean square). Half of the valence offsets were within 0.38 eV, but 19 missed by over 1 eV, and the worst by 3.9 eV. Sorted afterwards, those with a face that is said to be made neutral by a partly filled plane, or with a warning of a field, did no better than predicting no change, and those with a gap of over 6 eV were about 1.2 eV off. The work and the dipole are unchecked. About a fifth of the library was added after this comparison: most of its magnets, ordered alloys and semimetals, every crystal of over 24 atoms, and those with Pr, Nd or a noble gas.", "properties": {"valence offset": {"bar": "missed, with a mean error in a change of 0.92 eV, against a bar of 0.35 and 1.76 for predicting no change", "least_change_taken_as_resolved": "0.95 eV"}, "conduction offset": {"bar": "missed, with a mean error in a change of 0.70 eV, against a bar of 0.35 and 1.42 for predicting no change", "least_change_taken_as_resolved": "0.95 eV"}}}, "known_limit": "Our DFT code often warns that a k-mesh, which is shifted off Γ, lacks the crystal's symmetry. For 107 bulk crystals with that warning, the HSE06 gaps were within 0.1 eV of VASP's. Its effect on the slabs is untested.", "warnings": ["Nothing tests whether the two crystals would react, or whether this interface could be grown. Other faces, endings or oxygen contents can give very different values."], "substrate": {"formula": "SrO", "space_group": "Fm-3m", "lattice_lengths_A": [5.149, 5.149, 5.149], "face": "(100)", "cells_in_the_ending": 1, "outer_planes_before_relaxing": "SrO, SrO at 2.6 Å", "hse06_gap_eV": 4.77, "spin_orbit_coupling_included": true, "bare_ionisation_energy_eV": 4.81, "bare_electron_affinity_eV": 0.03}, "film": {"formula": "SnS2", "space_group": "P-3m1", "lattice_lengths_A": [3.664, 3.664, 5.928], "face": "(0001)", "cells_in_the_ending": 1, "outer_planes_before_relaxing": "S, Sn at 1.5 Å, S at 2.9 Å", "hse06_gap_eV": 2.28, "spin_orbit_coupling_included": true, "bare_ionisation_energy_eV": 7.21, "bare_electron_affinity_eV": 4.93}, "fit": "6 cells of SnS₂(0001) on 5 of SrO(100), with [11-20] along [011], in 66.3 Å² and 142 atoms; the film is strained by −0.6% and −4.4% in the plane and +2.9% along its normal", "values": {"valence_offset_eV": -1.25, "conduction_offset_eV": -3.75, "work_of_separation_J_per_m2": 0.4, "shortest_distance_across_A": 3.24, "interface_dipole_eV": 1.15, "alignment": "staggered (type II), with the lower conduction edge in SnS₂ and the higher valence edge in SrO"}, "standard_errors": {}, "definitions": {"valence_offset_eV": "The film's valence edge less the substrate's.", "conduction_offset_eV": "The film's conduction edge less the substrate's.", "work_of_separation_J_per_m2": "The energy to part the interface into two relaxed slabs, with the film still strained.", "shortest_distance_across_A": "The shortest distance between an atom of the substrate and one of the film.", "interface_dipole_eV": "How far joining raises the film's levels against the substrate's, from where a common vacuum level puts them."}, "search": ["the learned potential PET-MAD, with D3's dispersion, relaxed 32 placings, and has a work of separation of 0.70 J/m² for this one", "SrO ends, before relaxing and in one cell of its face, in SrO, SrO at 2.6 Å", "SnS₂ ends, before relaxing and in one cell of its face, in S, Sn at 1.5 Å, S at 2.9 Å"], "other_endings": [], "bonding": "shortest distance across 3.24 Å (S–Sr, the film's atom first); contacts within 1.17 times their covalent radii and 0.7 Å of both atoms' shortest: S–Sr 7.5 per nm² at 3.24–3.45 Å", "structure": {"cell_A": [[3.641, 0.0, 0.0], [0.0, 18.204, 0.0], [0.0, 0.0, 53.76]], "symbols": "Sr O Sr O Sr O Sr O Sr O Sr O Sr O Sr O Sr O Sr O Sr O Sr O Sr O Sr O Sr O Sr O Sr O Sr O Sr O Sr O Sr O Sr O Sr O Sr O Sr O Sr O Sr O Sr O Sr O Sr O Sr O Sr O Sr O Sr O Sr O S Sn S S Sn S S Sn S S Sn S S Sn S S Sn S S Sn S S Sn S S Sn S S Sn S S Sn S S Sn S S Sn S S Sn S S Sn S S Sn S S Sn S S Sn S S Sn S S Sn S S Sn S S Sn S S Sn S S Sn S", "substrate_atoms": 70, "positions_from_the_learned_potential_A": [[3.64, 0.0, 7.02], [1.82, 1.82, 7.09], [1.82, 1.82, 9.57], [3.64, 0.0, 9.57], [0.0, 0.0, 12.15], [1.82, 1.82, 12.15], [1.82, 1.82, 14.72], [0.0, 0.0, 14.72], [0.0, 0.0, 17.3], [1.82, 1.82, 17.3], [1.82, 1.82, 19.9], [0.01, 0.0, 19.85], [0.02, 0.0, 22.53], [1.81, 1.83, 22.32], [3.64, 3.64, 7.02], [1.82, 5.46, 7.09], [1.82, 5.46, 9.57], [3.64, 3.64, 9.57], [-0.0, 3.64, 12.15], [1.82, 5.46, 12.15], [1.82, 5.46, 14.72], [-0.0, 3.64, 14.72], [-0.0, 3.64, 17.3], [1.82, 5.46, 17.3], [1.82, 5.46, 19.89], [0.0, 3.64, 19.84], [3.63, 3.64, 22.5], [1.84, 5.47, 22.31], [3.64, 7.28, 7.02], [1.82, 9.1, 7.09], [1.82, 9.1, 9.57], [3.64, 7.28, 9.57], [-0.0, 7.28, 12.15], [1.82, 9.1, 12.15], [1.82, 9.1, 14.72], [-0.0, 7.28, 14.72], [-0.0, 7.28, 17.3], [1.82, 9.1, 17.3], [1.82, 9.1, 19.89], [0.01, 7.28, 19.84], [0.02, 7.28, 22.49], [1.84, 9.1, 22.31], [3.64, 10.92, 7.02], [1.82, 12.74, 7.09], [1.82, 12.74, 9.57], [3.64, 10.92, 9.57], [-0.0, 10.92, 12.15], [1.82, 12.74, 12.15], [1.82, 12.74, 14.72], [-0.0, 10.92, 14.72], [-0.0, 10.92, 17.3], [1.82, 12.74, 17.3], [1.82, 12.75, 19.9], [0.0, 10.92, 19.84], [3.63, 10.92, 22.5], [1.8, 12.74, 22.31], [3.64, 14.56, 7.02], [1.82, 16.38, 7.09], [1.82, 16.39, 9.57], [3.64, 14.56, 9.57], [-0.0, 14.56, 12.15], [1.82, 16.38, 12.15], [1.82, 16.38, 14.72], [-0.0, 14.56, 14.72], [-0.0, 14.56, 17.3], [1.82, 16.38, 17.3], [1.83, 16.38, 19.9], [0.0, 14.57, 19.85], [0.01, 14.56, 22.53], [1.86, 16.39, 22.33], [2.68, 17.42, 46.74], [0.87, 0.22, 45.25], [0.86, 16.39, 43.75], [2.68, 17.35, 40.7], [0.86, 0.15, 39.2], [0.86, 16.32, 37.7], [2.68, 17.35, 34.6], [0.86, 0.15, 33.1], [0.86, 16.32, 31.6], [2.66, 17.28, 28.62], [0.85, 0.07, 27.14], [0.84, 16.26, 25.6], [0.86, 14.38, 46.74], [2.69, 15.39, 45.25], [2.68, 13.35, 43.75], [0.86, 14.31, 40.7], [2.68, 15.32, 39.2], [2.68, 13.29, 37.7], [0.86, 14.31, 34.6], [2.68, 15.32, 33.1], [2.68, 13.29, 31.6], [0.87, 14.26, 28.6], [2.69, 15.26, 27.13], [2.7, 13.24, 25.58], [2.68, 11.35, 46.74], [0.87, 12.35, 45.25], [0.86, 10.32, 43.75], [2.68, 11.28, 40.7], [0.86, 12.28, 39.2], [0.86, 10.25, 37.7], [2.68, 11.28, 34.6], [0.86, 12.28, 33.1], [0.86, 10.25, 31.6], [2.67, 11.23, 28.59], [0.85, 12.24, 27.11], [0.86, 10.21, 25.59], [0.86, 8.31, 46.74], [2.69, 9.32, 45.25], [2.68, 7.29, 43.75], [0.86, 8.24, 40.7], [2.68, 9.25, 39.2], [2.68, 7.22, 37.7], [0.86, 8.24, 34.6], [2.68, 9.25, 33.1], [2.68, 7.22, 31.6], [0.87, 8.19, 28.58], [2.69, 9.2, 27.11], [2.67, 7.17, 25.59], [2.68, 5.28, 46.74], [0.87, 6.29, 45.25], [0.86, 4.25, 43.75], [2.68, 5.21, 40.7], [0.86, 6.22, 39.2], [0.86, 4.19, 37.7], [2.68, 5.21, 34.6], [0.86, 6.22, 33.1], [0.86, 4.19, 31.6], [2.67, 5.16, 28.59], [0.85, 6.16, 27.12], [0.86, 4.11, 25.6], [0.86, 2.25, 46.74], [2.69, 3.25, 45.25], [2.68, 1.22, 43.75], [0.86, 2.18, 40.7], [2.68, 3.18, 39.2], [2.68, 1.15, 37.7], [0.86, 2.18, 34.6], [2.68, 3.18, 33.1], [2.68, 1.15, 31.6], [0.88, 2.12, 28.61], [2.7, 3.11, 27.13], [2.7, 1.07, 25.61]], "relaxed_positions_A": [[3.64, 0.0, 7.02], [1.82, 1.82, 7.09], [1.82, 1.82, 9.57], [3.64, 0.0, 9.57], [0.0, 0.0, 12.15], [1.82, 1.82, 12.15], [1.82, 1.82, 14.72], [0.0, 0.0, 14.72], [0.0, 0.0, 17.3], [1.82, 1.82, 17.3], [1.82, 1.82, 19.88], [0.0, 0.0, 19.9], [0.01, -0.0, 22.47], [1.8, 1.83, 22.34], [3.64, 3.64, 7.02], [1.82, 5.46, 7.09], [1.82, 5.46, 9.57], [3.64, 3.64, 9.57], [0.0, 3.64, 12.15], [1.82, 5.46, 12.15], [1.82, 5.46, 14.72], [0.0, 3.64, 14.72], [0.0, 3.64, 17.3], [1.82, 5.46, 17.3], [1.82, 5.46, 19.87], [-0.0, 3.64, 19.89], [3.63, 3.64, 22.45], [1.83, 5.46, 22.33], [3.64, 7.28, 7.02], [1.82, 9.1, 7.09], [1.82, 9.1, 9.57], [3.64, 7.28, 9.57], [0.0, 7.28, 12.15], [1.82, 9.1, 12.15], [1.82, 9.1, 14.72], [0.0, 7.28, 14.72], [0.0, 7.28, 17.3], [1.82, 9.1, 17.3], [1.82, 9.1, 19.87], [0.0, 7.28, 19.89], [0.01, 7.28, 22.45], [1.83, 9.1, 22.33], [3.64, 10.92, 7.02], [1.82, 12.74, 7.09], [1.82, 12.74, 9.57], [3.64, 10.92, 9.57], [0.0, 10.92, 12.15], [1.82, 12.74, 12.15], [1.82, 12.74, 14.72], [0.0, 10.92, 14.72], [0.0, 10.92, 17.3], [1.82, 12.74, 17.3], [1.82, 12.75, 19.88], [-0.0, 10.92, 19.89], [3.63, 10.92, 22.45], [1.8, 12.74, 22.34], [3.64, 14.56, 7.02], [1.82, 16.38, 7.09], [1.82, 16.39, 9.57], [3.64, 14.56, 9.57], [0.0, 14.56, 12.15], [1.82, 16.38, 12.15], [1.82, 16.38, 14.72], [0.0, 14.56, 14.72], [0.0, 14.56, 17.3], [1.82, 16.38, 17.3], [1.82, 16.38, 19.88], [-0.0, 14.56, 19.9], [-0.0, 14.56, 22.48], [1.85, 16.39, 22.34], [2.69, 17.41, 46.78], [0.87, 0.21, 45.29], [0.87, 16.38, 43.79], [2.68, 17.34, 40.74], [0.86, 0.14, 39.24], [0.86, 16.32, 37.74], [2.68, 17.34, 34.64], [0.86, 0.14, 33.14], [0.86, 16.32, 31.64], [2.67, 17.29, 28.59], [0.86, 0.07, 27.09], [0.85, 16.26, 25.55], [0.87, 14.38, 46.78], [2.69, 15.38, 45.29], [2.69, 13.35, 43.79], [0.86, 14.31, 40.74], [2.68, 15.31, 39.24], [2.68, 13.28, 37.74], [0.86, 14.31, 34.64], [2.68, 15.31, 33.14], [2.68, 13.28, 31.64], [0.89, 14.26, 28.56], [2.7, 15.26, 27.07], [2.7, 13.25, 25.53], [2.69, 11.34, 46.78], [0.87, 12.35, 45.29], [0.87, 10.31, 43.79], [2.68, 11.27, 40.74], [0.86, 12.28, 39.24], [0.86, 10.25, 37.74], [2.68, 11.27, 34.64], [0.86, 12.28, 33.14], [0.86, 10.25, 31.64], [2.68, 11.23, 28.53], [0.86, 12.24, 27.04], [0.87, 10.21, 25.52], [0.87, 8.31, 46.78], [2.69, 9.31, 45.29], [2.69, 7.28, 43.79], [0.86, 8.24, 40.74], [2.68, 9.25, 39.24], [2.68, 7.22, 37.74], [0.86, 8.24, 34.64], [2.68, 9.25, 33.14], [2.68, 7.22, 31.64], [0.88, 8.2, 28.53], [2.7, 9.21, 27.04], [2.68, 7.16, 25.54], [2.69, 5.28, 46.78], [0.87, 6.28, 45.29], [0.87, 4.25, 43.79], [2.68, 5.2, 40.74], [0.86, 6.21, 39.24], [0.86, 4.18, 37.74], [2.68, 5.2, 34.64], [0.86, 6.21, 33.14], [0.86, 4.18, 31.64], [2.68, 5.17, 28.55], [0.85, 6.16, 27.05], [0.87, 4.11, 25.56], [0.87, 2.24, 46.78], [2.69, 3.25, 45.29], [2.69, 1.21, 43.79], [0.86, 2.17, 40.74], [2.68, 3.18, 39.24], [2.68, 1.15, 37.74], [0.86, 2.17, 34.64], [2.68, 3.18, 33.14], [2.68, 1.15, 31.64], [0.88, 2.13, 28.57], [2.7, 3.11, 27.08], [2.7, 1.07, 25.57]], "largest_force_eV_per_A": 0.042}, "run_times": ["structure search with the learned potential PET-MAD and D3 (142 atoms): 195 s on 16 vCPUs (AMD EPYC).", "r²SCAN+rVV10 potentials and edges of a bulk crystal in our DFT code, 2 runs (2 to 3 atoms): 4 to 6 s each on 16 vCPUs (AMD EPYC, Intel Xeon).", "HSE06 band edges of a bulk crystal in our DFT code, 2 runs (2 to 3 atoms): 6 to 7 s each on 16 vCPUs (Intel Xeon).", "r²SCAN+rVV10 relaxation of a slab in our DFT code, 3 runs (70 to 142 atoms): 41 to 791 s each on 16 vCPUs (AMD EPYC).", "r²SCAN+rVV10 single point of a slab in our DFT code, 3 runs (70 to 142 atoms): 35 to 253 s each on 16 vCPUs (AMD EPYC, Intel Xeon)."]}